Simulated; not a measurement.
{"property": "binding of a point defect to a dislocation", "host": "Ir", "host_structure": "fcc", "dislocation": "1/2⟨110⟩ edge dislocation", "burgers_vector": "1/2⟨110⟩, 2.71 Å long", "line": "⟨112⟩", "glide_plane": "{111}", "defect": "interstitial B", "series": ["Interstitials at the 1/2⟨110⟩ edge dislocation in Ir, by defect", "Interstitial B at the dislocations of Ir, by dislocation", "Interstitial B at the 1/2⟨110⟩ edge dislocation in fcc elements, by host"], "definition": "The defect's energy in the perfect crystal less that at its best place found at the core, each over the same cell without it, so that a positive value means attraction. The defect is defined by the atoms added and removed, and may take any shape.", "cell": "A periodic cell of 744 atoms, 9.4 Å long along the line, has two straight dislocations of opposite sign. Each lies 24 Å from the nearest other, and the cell was strained to cancel its mean normal stresses across the line, which leaves shear stresses of up to 1.7 GPa. Like dislocations repeat every 42 Å on a glide plane, which makes a split or spread core narrower than a lone one. One dislocation takes the defect.", "method": "Plane-wave PAW DFT in our DFT code, at 0 K, with no vibrations or spin–orbit coupling. Every run has a cutoff of 330 eV (the middle of its fade, and below the program's default for many elements), with our DFT code's larger frozen core for Ir, and Gaussian smearing of 0.25 eV. PBEsol relaxed the structures, at its own lattice. The values in r²SCAN and RPBE are single points on those, scaled to each one's own volume. Each supercell's energy follows our DFT code's search for lower electronic states, magnetic ones included. The reference is a perfect supercell of 288 atoms with the same length along the line. Forces are under 0.02 eV/Å, with the atoms over 11 Å across the line from the defect held, on a 1×1×2 k-mesh that is shifted by a quarter step. Half-shifted meshes of 2×2×7 and 3×3×7 in the two cells, run from the same moments with no new search, change PBEsol's binding by -0.03 eV, which is added to each method's value. They also decide between places within 0.08 eV.", "search": "At the core the learned potential PET-MAD made 72 relaxations, from unlike hollows and other places and from random leaps. DFT relaxed 4 structures: the lowest of those. The perfect crystal was searched likewise, with 1 in DFT.", "known_errors": "This kind of calculation narrowly missed its check against measurements. r²SCAN gave 9 of 13 bindings within a factor of 1.5 (median error 18%), while H in Al, N in Fe, O in Ta and Ag in Al were 36 to 70% too weak. Differences between like cases had 13 of 16 signs right, but a median error of 53%, where 50% was allowed. That covers only the hosts Al, Fe, Ni, Cu, Ag, Ta and W. In a test with embedded-atom potentials, this cell bound a vacancy 16% more strongly in Al and 26% more strongly in Cu than a cell over twice as wide. In 5 DFT repeats, a line at least half as long again changed the binding by 0.015 eV (3%) on average. In 11 random cases, a search twice as wide and from another seed changed none by over 0.03 eV (3%). On nine bindings in Al, Cu, Mo and W, eight of them in smaller cells, r²SCAN in VASP differed by 0.012 eV (2%) on average, and by at most 0.035 eV (9%). On 27 in Al, Nb and Ta it differed by 0.029 eV (4%) on average, and most for Fe, whose moments differed too: by 0.12 eV (14%) in Ta, and by 0.23 eV in Nb, where our DFT code found no binding. In 58 tests of r²SCAN, PBEsol and RPBE on small cells, these settings gave forces within 0.5% of those at 600 eV with the default cores.", "binding_energy_eV": {"PBEsol": 1.63, "r²SCAN": 1.77, "RPBE": 1.51}, "agreement": "All find attraction. They span 0.26 eV, or 16% of their mean size.", "by_place": {"about": "PBEsol's binding at each unlike place that it relaxed, on the relaxations' mesh, plus the finer meshes' change of the best place's binding. So the other rows can be 0.1 eV off.", "columns": ["x from the core's middle (Å)", "y", "the clean site's volume (% over the crystal's)", "nearest atoms", "binding (eV)"], "rows": [[-3.1, 2.1, 6.4, "6 Ir at 2.07–2.29 Å", 1.63], [-1.6, 4.2, 4.9, "6 Ir at 2.08–2.22 Å", 1.63], [-1.8, 1.1, 3.8, "5 Ir at 2.05–2.19 Å", 1.53], [-5.9, 2.2, 4.6, "6 Ir at 2.06–2.28 Å", 1.23]]}, "structures_in_PBEsol": {"about": "Of the main states. Atoms are given in Å from the guest, with z along the line, and at the core y normal to {111}. The crystal's nearest neighbours are 2.71 Å apart. An interstitial's clean site is the six nearest atoms of the clean cell. A Löwdin charge depends on its basis, and suits only a comparison of the two places.", "clean_core": {"atoms_unlike_the_crystal's_by_common_neighbour_analysis_in_4.69_ang_of_line": {"hcp": 8, "other": 9}}, "at_the_core": {"ang_from_the_core's_middle": 3.8, "side": "away from the extra half-plane (stretched)", "clean_site's_Voronoi_volume_percent_over_the_crystal's": 6.4, "nearest_atoms": "6 Ir at 2.07–2.29 Å", "host_atoms_that_moved_over_0.3_bonds": 0, "Lowdin_charge_e": -0.83, "moment_added_to_the_cell_muB": 0.0, "atoms": ["B 0.00 0.00 0.00", "Ir 0.01 1.28 1.62", "Ir -0.44 -0.93 -1.80", "Ir -1.85 -0.85 0.67", "Ir 1.69 -0.86 1.01", "Ir 1.55 1.21 -0.87", "Ir -1.58 1.39 -0.92", "Ir -0.91 -3.13 -0.27", "Ir 0.08 3.46 -0.13", "Ir 0.11 -0.82 3.40", "Ir 1.64 -3.09 -0.33", "Ir 3.13 -0.87 -1.40", "Ir -0.15 1.26 -3.31", "Ir -2.98 1.45 1.42", "Ir 3.09 1.29 1.55", "Ir 0.35 -3.06 2.03", "Ir -3.21 -0.72 -1.74", "Ir 1.57 -0.81 -3.65"]}, "in_the_perfect_crystal": {"nearest_atoms": "6 Ir at 2.05 Å", "host_atoms_that_moved_over_0.3_bonds": 0, "Lowdin_charge_e": -0.85, "moment_added_to_the_cell_muB": 0.0, "atoms": ["B 0.00 0.00 0.00", "Ir 0.00 1.18 1.67", "Ir 0.00 -1.18 -1.67", "Ir -1.45 1.18 -0.83", "Ir 1.45 -1.18 0.83", "Ir 1.45 1.18 -0.83", "Ir -1.45 -1.18 0.83", "Ir 0.00 1.12 -3.15", "Ir 0.00 -1.12 3.15", "Ir -2.74 -1.12 -1.58", "Ir 2.74 1.12 1.58", "Ir 0.00 3.35 0.00", "Ir -2.74 1.12 1.58", "Ir 2.74 -1.12 -1.58", "Ir 0.00 -3.35 0.00"]}}, "run_times": ["PBEsol relaxation of the host alone in the dipole's cell, with a search for lower electronic states, in our DFT code (744 atoms): 332 s on one H200.", "a search of a defect's sites and shapes, with the learned potential PET-MAD, 2 runs (288 to 744 atoms): 395 to 561 s each on 16 vCPUs (AMD EPYC).", "PBEsol relaxation of the defect in the dipole's cell, with a search for lower electronic states, in our DFT code, 4 runs (745 atoms): 303 to 374 s each on one H200.", "PBEsol single point of the host alone in the dipole's cell, on a finer mesh, in our DFT code (744 atoms): 432 s on one H100.", "PBEsol single point of the defect in the dipole's cell, on a finer mesh, in our DFT code, 2 runs (745 atoms): 315 to 324 s each on one H200.", "r²SCAN single point of the defect in the dipole's cell, with a search for lower electronic states, in our DFT code (745 atoms): 435 s on one H200.", "r²SCAN single point of the host alone in the dipole's cell, with a search for lower electronic states, in our DFT code (744 atoms): 437 s on one H100.", "RPBE single point of the defect in the dipole's cell, with a search for lower electronic states, in our DFT code (745 atoms): 267 s on one H200.", "RPBE single point of the host alone in the dipole's cell, with a search for lower electronic states, in our DFT code (744 atoms): 259 s on one H100.", "PBEsol relaxation of the host alone in the perfect supercell, with a search for lower electronic states, in our DFT code (288 atoms): 1,248 s on 16 vCPUs (AMD EPYC).", "PBEsol relaxation of the defect in the perfect supercell, with a search for lower electronic states, in our DFT code (289 atoms): 1,968 s on 16 vCPUs (AMD EPYC).", "PBEsol single point of the host alone in the perfect supercell, on a finer mesh, in our DFT code (288 atoms): 49 s on one H200.", "PBEsol single point of the defect in the perfect supercell, on a finer mesh, in our DFT code (289 atoms): 47 s on one H200.", "r²SCAN single point of the defect in the perfect supercell, with a search for lower electronic states, in our DFT code (289 atoms): 3,114 s on 16 vCPUs (AMD EPYC).", "r²SCAN single point of the host alone in the perfect supercell, with a search for lower electronic states, in our DFT code (288 atoms): 2,017 s on 16 vCPUs (AMD EPYC).", "RPBE single point of the defect in the perfect supercell, with a search for lower electronic states, in our DFT code (289 atoms): 1,511 s on 16 vCPUs (AMD EPYC).", "RPBE single point of the host alone in the perfect supercell, with a search for lower electronic states, in our DFT code (288 atoms): 1,355 s on 16 vCPUs (AMD EPYC)."]}